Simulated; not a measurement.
{"series": "Paramagnetic pairs with C on a site of N in orthorhombic Si₂N₂O, at the charge -1", "what_changes": "its partner (a small v is a vacancy)", "about": "These values are gathered from the members' own records, and the series may have further members that aren't given here. A pair of members is compared in the methods that have both. The methods disagree on it if two put it in opposite orders, each by more than any stated margin, and it's otherwise too close to tell if one is within that margin. Signs are counted likewise. A percentage is null where the mean size is within the margin. Agreement between methods doesn't show that they're right.", "quantities": [{"quantity": "the principal hyperfine coupling of ¹⁴N, for the shell and along the axis where it's largest in HSE06, in MHz", "methods_and_checks": ["These are calculated by DFT in VASP, in HSE06, a dielectric-dependent PBE0, r²SCAN and PBEsol, all at HSE06's static structure, with no spin–orbit coupling. Even in the hybrids, a small isotropic part can be off by tens of per cent or more for that reason, as each record's tests on radicals show. Each cell has one k-point. For the same spin density a coupling goes as 1/S. Against measured couplings, HSE06's median error in size was 7% for nuclei other than transition-metal guests' own, which passed our check, and 39% for those, which missed it: d³ and d⁵ ions were too small, and the d⁷ and d⁸ ions of Co, Ni and Cu too large."], "members": [{"member": "B_Si, S = 1/2", "HSE06": 10.6, "DD-PBE0": 10.6, "r²SCAN": 11.9, "PBEsol": 10.8}, {"member": "C_N, S = 1/2", "HSE06": 6.19, "DD-PBE0": 5.64, "r²SCAN": 7.41, "PBEsol": 7.91}, {"member": "H_i, S = 1/2", "note": "never the lowest charge", "HSE06": 11.1, "DD-PBE0": 11.0, "r²SCAN": 12.1, "PBEsol": 11.8}, {"member": "N_O, S = 1/2", "HSE06": 37.1, "DD-PBE0": 35.3, "r²SCAN": 42.7, "PBEsol": 45.3}, {"member": "P_Si, S = 1/2", "note": "never the lowest charge", "HSE06": 98.9, "DD-PBE0": 100.0, "r²SCAN": 103.0, "PBEsol": 91.3}, {"member": "v_N, S = 1/2", "HSE06": 30.6, "DD-PBE0": 31.0, "r²SCAN": 32.5, "PBEsol": 29.1}], "agreement": {"margin": 1.0, "all methods": {"on_each_member's_sign": {"agree": 6, "disagree": 0}, "on_each_pair's_order": {"agree": 14, "disagree": 0, "too_close_to_tell": 1}}, "DD-PBE0 against HSE06": {"on_each_member's_sign": {"agree": 6, "disagree": 0}, "on_each_pair's_order": {"agree": 14, "disagree": 0, "too_close_to_tell": 1}, "mean_difference": -0.158, "mean_absolute_difference_as_percent_of_the_mean_size": 2.0, "mean_absolute_difference_in_changes_between_members_as_percent_of_their_mean_size": 3.1}, "r²SCAN against HSE06": {"on_each_member's_sign": {"agree": 6, "disagree": 0}, "on_each_pair's_order": {"agree": 14, "disagree": 0, "too_close_to_tell": 1}, "mean_difference": 2.52, "mean_absolute_difference_as_percent_of_the_mean_size": 7.8, "mean_absolute_difference_in_changes_between_members_as_percent_of_their_mean_size": 5.7}, "PBEsol against HSE06": {"on_each_member's_sign": {"agree": 6, "disagree": 0}, "on_each_pair's_order": {"agree": 14, "disagree": 0, "too_close_to_tell": 1}, "mean_difference": 0.287, "mean_absolute_difference_as_percent_of_the_mean_size": 10.2, "mean_absolute_difference_in_changes_between_members_as_percent_of_their_mean_size": 15.8}}}, {"quantity": "the principal hyperfine coupling of ¹⁷O, for the shell and along the axis where it's largest in HSE06, in MHz", "methods_and_checks": ["These are calculated by DFT in VASP, in HSE06, a dielectric-dependent PBE0, r²SCAN and PBEsol, all at HSE06's static structure, with no spin–orbit coupling. Even in the hybrids, a small isotropic part can be off by tens of per cent or more for that reason, as each record's tests on radicals show. Each cell has one k-point. For the same spin density a coupling goes as 1/S. Against measured couplings, HSE06's median error in size was 7% for nuclei other than transition-metal guests' own, which passed our check, and 39% for those, which missed it: d³ and d⁵ ions were too small, and the d⁷ and d⁸ ions of Co, Ni and Cu too large."], "members": [{"member": "B_Si, S = 1/2", "HSE06": -27.0, "DD-PBE0": -26.9, "r²SCAN": -29.4, "PBEsol": -27.6}, {"member": "C_N, S = 1/2", "HSE06": -17.0, "DD-PBE0": -17.6, "r²SCAN": -17.5, "PBEsol": -15.5}, {"member": "H_i, S = 1/2", "note": "never the lowest charge", "HSE06": -57.3, "DD-PBE0": -57.6, "r²SCAN": -62.1, "PBEsol": -57.7}, {"member": "N_O, S = 1/2", "HSE06": -13.6, "DD-PBE0": -13.7, "r²SCAN": -15.0, "PBEsol": -13.2}, {"member": "P_Si, S = 1/2", "note": "never the lowest charge", "HSE06": -172.0, "DD-PBE0": -176.0, "r²SCAN": -181.0, "PBEsol": -155.0}, {"member": "v_N, S = 1/2", "HSE06": -45.3, "DD-PBE0": -45.9, "r²SCAN": -47.8, "PBEsol": -42.0}], "agreement": {"margin": 1.0, "all methods": {"on_each_member's_sign": {"agree": 6, "disagree": 0}, "on_each_pair's_order": {"agree": 15, "disagree": 0}}, "DD-PBE0 against HSE06": {"on_each_member's_sign": {"agree": 6, "disagree": 0}, "on_each_pair's_order": {"agree": 15, "disagree": 0}, "mean_difference": -0.917, "mean_absolute_difference_as_percent_of_the_mean_size": 1.7, "mean_absolute_difference_in_changes_between_members_as_percent_of_their_mean_size": 2.4}, "r²SCAN against HSE06": {"on_each_member's_sign": {"agree": 6, "disagree": 0}, "on_each_pair's_order": {"agree": 15, "disagree": 0}, "mean_difference": -3.43, "mean_absolute_difference_as_percent_of_the_mean_size": 6.2, "mean_absolute_difference_in_changes_between_members_as_percent_of_their_mean_size": 5.7}, "PBEsol against HSE06": {"on_each_member's_sign": {"agree": 6, "disagree": 0}, "on_each_pair's_order": {"agree": 15, "disagree": 0}, "mean_difference": 3.53, "mean_absolute_difference_as_percent_of_the_mean_size": 7.0, "mean_absolute_difference_in_changes_between_members_as_percent_of_their_mean_size": 10.8}}}, {"quantity": "the principal hyperfine coupling of ²⁹Si, for the shell and along the axis where it's largest in HSE06, in MHz", "methods_and_checks": ["These are calculated by DFT in VASP, in HSE06, a dielectric-dependent PBE0, r²SCAN and PBEsol, all at HSE06's static structure, with no spin–orbit coupling. Even in the hybrids, a small isotropic part can be off by tens of per cent or more for that reason, as each record's tests on radicals show. Each cell has one k-point. For the same spin density a coupling goes as 1/S. Against measured couplings, HSE06's median error in size was 7% for nuclei other than transition-metal guests' own, which passed our check, and 39% for those, which missed it: d³ and d⁵ ions were too small, and the d⁷ and d⁸ ions of Co, Ni and Cu too large."], "members": [{"member": "B_Si, S = 1/2", "HSE06": 45.4, "DD-PBE0": 47.0, "r²SCAN": 46.1, "PBEsol": 38.4}, {"member": "C_N, S = 1/2", "HSE06": 37.2, "DD-PBE0": 38.9, "r²SCAN": 35.1, "PBEsol": 29.8}, {"member": "H_i, S = 1/2", "note": "never the lowest charge", "HSE06": -93.1, "DD-PBE0": -90.3, "r²SCAN": -99.1, "PBEsol": -111.0}, {"member": "N_O, S = 1/2", "HSE06": 39.9, "DD-PBE0": 41.7, "r²SCAN": 39.8, "PBEsol": 31.0}, {"member": "P_Si, S = 1/2", "note": "never the lowest charge", "HSE06": -30.1, "DD-PBE0": -29.0, "r²SCAN": -32.3, "PBEsol": -34.9}, {"member": "v_N, S = 1/2", "HSE06": -896.0, "DD-PBE0": -910.0, "r²SCAN": -918.0, "PBEsol": -829.0}], "agreement": {"margin": 1.0, "all methods": {"on_each_member's_sign": {"agree": 6, "disagree": 0}, "on_each_pair's_order": {"agree": 15, "disagree": 0}}, "DD-PBE0 against HSE06": {"on_each_member's_sign": {"agree": 6, "disagree": 0}, "on_each_pair's_order": {"agree": 15, "disagree": 0}, "mean_difference": -0.833, "mean_absolute_difference_as_percent_of_the_mean_size": 2.0, "mean_absolute_difference_in_changes_between_members_as_percent_of_their_mean_size": 1.7}, "r²SCAN against HSE06": {"on_each_member's_sign": {"agree": 6, "disagree": 0}, "on_each_pair's_order": {"agree": 15, "disagree": 0}, "mean_difference": -5.28, "mean_absolute_difference_as_percent_of_the_mean_size": 2.9, "mean_absolute_difference_in_changes_between_members_as_percent_of_their_mean_size": 2.5}, "PBEsol against HSE06": {"on_each_member's_sign": {"agree": 6, "disagree": 0}, "on_each_pair's_order": {"agree": 15, "disagree": 0}, "mean_difference": 3.5, "mean_absolute_difference_as_percent_of_the_mean_size": 9.9, "mean_absolute_difference_in_changes_between_members_as_percent_of_their_mean_size": 8.5}}}]}